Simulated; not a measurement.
{"material": "R-3m Bi₂Te₂Se(0001) on F-43m SiC(110)", "family": "junctions of semiconductors and insulators", "design": {"substrate": "SiC", "film": "Bi2Te2Se", "fit": 1}, "method": "One abrupt interface between two stoichiometric slabs in vacuum, at 0 K, with the film strained to the substrate. Indices are on the axes of each space group's standard setting. Each crystal was relaxed beforehand in r²SCAN+rVV10 in VASP. The learned potential PET-MAD ranked its faces and endings, and with D3 chose the arrangement, and but for magnetic metals and some other magnets set the film's thinning and inner displacements and each slab's far face, which DFT holds as they are. r²SCAN+rVV10 in our DFT code (PAW, 480 eV, dipole correction) relaxed up to 6 Å on each side of the interface, and the same atoms of each slab alone, for up to three pairs of endings. The values are those of the pair with the highest work of separation less the cost of its two cuts, which is the potential's less what the bare slabs gain in DFT. Band edges are those of the unstrained bulk crystals in HSE06, plus any spin–orbit shift, lined up by the atoms' potentials in each slab's middle, and followed to the interface along any field there. The spin–orbit shifts of Bi₂Te₂Se are HSE06's own, on that build. They're how far the whole zone's edges move, against the mean potential, when the coupling is turned on.", "check_against_measurements": {"summary": "The valence offsets were compared with published measurements on 103 pairs, whatever face was measured, and the conduction offsets on 40, many of them derived from measured gaps. They were 0.91 and 0.93 eV off (root mean square). Half of the valence offsets were within 0.38 eV, but 19 missed by over 1 eV, and the worst by 3.9 eV. Sorted afterwards, those with a face that is said to be made neutral by a partly filled plane, or with a warning of a field, did no better than predicting no change, and those with a gap of over 6 eV were about 1.2 eV off. The work and the dipole are unchecked. About a fifth of the library was added after this comparison: most of its magnets, ordered alloys and semimetals, every crystal of over 24 atoms, and those with Pr, Nd or a noble gas.", "properties": {"valence offset": {"bar": "missed, with a mean error in a change of 0.92 eV, against a bar of 0.35 and 1.76 for predicting no change", "least_change_taken_as_resolved": "0.95 eV"}, "conduction offset": {"bar": "missed, with a mean error in a change of 0.70 eV, against a bar of 0.35 and 1.42 for predicting no change", "least_change_taken_as_resolved": "0.95 eV"}}}, "known_limit": "Our DFT code often warns that a k-mesh, which is shifted off Γ, lacks the crystal's symmetry. For 107 bulk crystals with that warning, the HSE06 gaps were within 0.1 eV of VASP's. Its effect on the slabs is untested.", "warnings": ["Nothing tests how far the two crystals would react in time, or whether this interface could be grown. Other faces, endings or oxygen contents can give very different values."], "caution": "Some of these results are doubtful; see the notes after them.", "substrate": {"formula": "SiC", "space_group": "F-43m", "lattice_lengths_A": [4.35, 4.35, 4.35], "face": "(110)", "cells_in_the_ending": 1, "outer_planes_before_relaxing": "SiC, SiC at 1.5 Å", "on_the_relaxed_bare_face": "each element's outermost atom lies at a depth of 0.0 Å for C and 0.2 Å for Si", "hse06_gap_eV": 2.22, "r2scan_rvv10_gap_without_spin_orbit_coupling_eV": 1.68, "spin_orbit_coupling_included": false, "bare_ionisation_energy_eV": 6.72, "bare_electron_affinity_eV": 4.49}, "film": {"formula": "Bi2Te2Se", "space_group": "R-3m", "lattice_lengths_A": [4.306, 4.306, 30.945], "face": "(0001)", "cells_in_the_ending": 1, "outer_planes_before_relaxing": "Te, Bi at 1.8 Å", "on_the_relaxed_bare_face": "each element's outermost atom lies at a depth of 0.0 Å for Te, 1.7 Å for Bi and 3.5 Å for Se", "note": "The lattice lengths are the unstrained crystal's, and the bare levels the strained film's.", "hse06_gap_eV": 0.24, "r2scan_rvv10_gap_without_spin_orbit_coupling_eV": 0.54, "spin_orbit_coupling_included": true, "bare_ionisation_energy_eV": 5.46, "bare_electron_affinity_eV": 5.22}, "fit": "4 cells of Bi₂Te₂Se(0001) on 5 of SiC(110), with [1-210] along [001], in 66.9 Å² and 180 atoms; the film is strained by +3.1% and +1.0% in the plane and −1.3% along its normal", "values": {"valence_offset_eV": 0.47, "conduction_offset_eV": -1.51, "work_of_separation_J_per_m2": 0.5, "shortest_distance_across_A": 2.17, "interface_dipole_eV": -0.79, "alignment": "straddling (type I), with the lower conduction edge in Bi₂Te₂Se and the higher valence edge in Bi₂Te₂Se"}, "standard_errors": {}, "definitions": {"valence_offset_eV": "The film's valence edge less the substrate's.", "conduction_offset_eV": "The film's conduction edge less the substrate's.", "work_of_separation_J_per_m2": "The energy to part the interface into two relaxed slabs, with the film still strained.", "shortest_distance_across_A": "The shortest distance between an atom of the substrate and one of the film.", "interface_dipole_eV": "How far joining raises the film's levels against the substrate's, from where a common vacuum level puts them."}, "search": ["the learned potential PET-MAD, with D3's dispersion, relaxed 32 placings, and has a work of separation of 0.52 J/m² for this one", "SiC ends, before relaxing and in one cell of its face, in SiC, SiC at 1.5 Å", "Bi₂Te₂Se ends, before relaxing and in one cell of its face, in Te, Bi at 1.8 Å"], "other_endings": [], "bonding": "shortest distance across 2.17 Å (Te–C, the film's atom first); contacts within 1.17 times their covalent radii and 0.7 Å of both atoms' shortest: Te–C 1.5 per nm² at 2.17 Å, Te–Si 6.0 per nm² at 2.71–2.83 Å", "structure": {"cell_A": [[0.0, 4.35, 0.0], [-15.381, 0.0, 0.0], [0.0, 0.0, 60.48]], "symbols": "Si C Si C Si C Si C Si C Si C Si C Si C Si C Si C Si C Si C Si C Si C Si C Si C Si C Si C Si C Si C Si C Si C Si C Si C Si C Si C Si C Si C Si C Si C Si C Si C Si C Si C Si C Si C Si C Si C Si C Si C Si C Si C Si C Si C Si C Si C Si C Si C Si C Si C Si C Si C Si C Si C Si C Si C Si C Si C Si C Si C Te Bi Se Bi Te Te Bi Se Bi Te Te Bi Se Bi Te Te Bi Se Bi Te Te Bi Se Bi Te Te Bi Se Bi Te Te Bi Se Bi Te Te Bi Se Bi Te Te Bi Se Bi Te Te Bi Se Bi Te Te Bi Se Bi Te Te Bi Se Bi Te", "substrate_atoms": 120, "positions_from_the_learned_potential_A": [[-10.77, 1.95, 7.08], [-12.31, 1.13, 6.84], [-12.31, 0.0, 8.31], [-10.77, 3.29, 8.35], [-10.77, 2.17, 9.92], [-12.31, 1.08, 9.89], [-12.31, 0.0, 11.43], [-10.77, 3.27, 11.44], [-10.77, 2.18, 12.97], [-12.3, 1.09, 12.97], [-12.3, 0.0, 14.51], [-10.77, 3.26, 14.51], [-10.77, 2.18, 16.05], [-12.3, 1.09, 16.05], [-12.3, 0.0, 17.58], [-10.77, 3.26, 17.58], [-10.77, 2.16, 19.09], [-12.31, 1.09, 19.1], [-12.32, 4.33, 20.62], [-10.77, 3.27, 20.59], [-10.77, 2.13, 22.06], [-12.29, 1.07, 22.15], [-12.27, 4.26, 23.62], [-10.76, 3.17, 23.59], [-7.69, 1.95, 7.08], [-9.23, 1.13, 6.84], [-9.23, 0.0, 8.31], [-7.69, 3.29, 8.35], [-7.69, 2.17, 9.92], [-9.23, 1.08, 9.89], [-9.23, 0.0, 11.43], [-7.69, 3.27, 11.44], [-7.69, 2.18, 12.97], [-9.23, 1.09, 12.97], [-9.23, 0.0, 14.51], [-7.69, 3.26, 14.51], [-7.69, 2.18, 16.05], [-9.23, 1.09, 16.05], [-9.23, 0.0, 17.58], [-7.69, 3.26, 17.58], [-7.68, 2.17, 19.12], [-9.22, 1.09, 19.1], [-9.21, 4.33, 20.61], [-7.69, 3.25, 20.66], [-7.72, 2.19, 22.25], [-9.24, 1.08, 22.13], [-9.25, 4.27, 23.6], [-7.75, 3.32, 23.71], [-4.62, 1.95, 7.08], [-6.15, 1.13, 6.84], [-6.15, 0.0, 8.31], [-4.62, 3.29, 8.35], [-4.62, 2.17, 9.92], [-6.15, 1.08, 9.89], [-6.15, 0.0, 11.43], [-4.62, 3.27, 11.44], [-4.61, 2.18, 12.97], [-6.15, 1.09, 12.97], [-6.15, 0.0, 14.51], [-4.61, 3.26, 14.51], [-4.61, 2.18, 16.05], [-6.15, 1.09, 16.05], [-6.15, 0.0, 17.58], [-4.61, 3.26, 17.58], [-4.62, 2.18, 19.14], [-6.15, 1.08, 19.13], [-6.16, 0.01, 20.69], [-4.62, 3.27, 20.68], [-4.64, 2.19, 22.27], [-6.18, 1.12, 22.26], [-6.2, 4.24, 23.72], [-4.64, 3.33, 23.71], [-1.54, 1.95, 7.08], [-3.08, 1.13, 6.84], [-3.08, 0.0, 8.31], [-1.54, 3.29, 8.35], [-1.54, 2.17, 9.92], [-3.08, 1.08, 9.89], [-3.08, 0.0, 11.43], [-1.54, 3.27, 11.44], [-1.54, 2.18, 12.97], [-3.08, 1.09, 12.97], [-3.08, 0.0, 14.51], [-1.54, 3.26, 14.51], [-1.54, 2.18, 16.05], [-3.08, 1.09, 16.05], [-3.08, 0.0, 17.58], [-1.54, 3.26, 17.58], [-1.53, 2.18, 19.14], [-3.08, 1.09, 19.12], [-3.08, 0.01, 20.66], [-1.54, 3.27, 20.67], [-1.51, 2.19, 22.27], [-3.08, 1.14, 22.22], [-3.08, 4.14, 23.49], [-1.52, 3.33, 23.7], [-13.85, 1.95, 7.08], [-0.0, 1.13, 6.84], [-0.0, 0.0, 8.31], [-13.84, 3.29, 8.35], [-13.84, 2.17, 9.92], [-0.0, 1.08, 9.89], [-0.0, 0.0, 11.43], [-13.84, 3.27, 11.44], [-13.84, 2.18, 12.97], [0.0, 1.09, 12.97], [-15.38, 0.0, 14.51], [-13.84, 3.26, 14.51], [-13.84, 2.18, 16.05], [-15.38, 1.09, 16.05], [0.0, 0.0, 17.58], [-13.84, 3.26, 17.58], [-13.85, 2.17, 19.12], [-0.0, 1.08, 19.14], [-15.38, 0.0, 20.69], [-13.84, 3.25, 20.66], [-13.82, 2.18, 22.26], [-15.36, 1.11, 22.26], [-15.34, 4.24, 23.72], [-13.78, 3.32, 23.71], [-1.72, 0.94, 53.64], [-0.42, 3.12, 51.93], [-14.5, 0.94, 50.11], [-1.66, 0.94, 48.32], [-0.36, 3.12, 46.6], [-14.5, 0.94, 43.5], [-1.67, 0.94, 41.78], [-0.38, 3.11, 39.96], [-14.47, 0.94, 38.14], [-13.18, 3.12, 36.42], [-0.4, 3.12, 33.32], [-14.49, 0.94, 31.6], [-1.66, 0.92, 29.86], [-0.5, 3.18, 27.9], [-14.71, 0.97, 26.12], [-13.25, 3.12, 53.64], [-11.95, 0.94, 51.93], [-10.65, 3.12, 50.11], [-13.19, 3.11, 48.32], [-11.9, 0.94, 46.6], [-10.66, 3.12, 43.5], [-13.2, 3.12, 41.78], [-11.92, 0.94, 39.96], [-10.63, 3.11, 38.14], [-9.33, 0.94, 36.42], [-11.94, 0.94, 33.32], [-10.64, 3.12, 31.6], [-13.07, 3.18, 29.8], [-11.59, 0.37, 28.01], [-10.69, 1.62, 25.14], [-9.41, 0.94, 53.64], [-8.11, 3.12, 51.93], [-6.81, 0.94, 50.11], [-9.35, 0.94, 48.32], [-8.05, 3.12, 46.6], [-6.81, 0.94, 43.5], [-9.36, 0.94, 41.78], [-8.07, 3.11, 39.96], [-6.78, 0.94, 38.14], [-5.49, 3.12, 36.42], [-8.09, 3.12, 33.32], [-6.8, 0.94, 31.6], [-9.36, 0.99, 29.6], [-8.41, 3.5, 27.6], [-6.61, 1.14, 26.16], [-5.56, 3.12, 53.64], [-4.26, 0.94, 51.93], [-2.96, 3.12, 50.11], [-5.5, 3.11, 48.32], [-4.2, 0.94, 46.6], [-2.97, 3.12, 43.5], [-5.51, 3.12, 41.78], [-4.23, 0.94, 39.96], [-2.94, 3.11, 38.14], [-1.64, 0.94, 36.42], [-4.25, 0.94, 33.32], [-2.95, 3.12, 31.6], [-5.55, 3.11, 29.91], [-4.29, 0.88, 28.18], [-3.03, 3.08, 26.46]], "relaxed_positions_A": [[-10.77, 1.95, 7.08], [-12.31, 1.13, 6.84], [-12.31, 0.0, 8.31], [-10.77, 3.29, 8.35], [-10.77, 2.17, 9.92], [-12.31, 1.08, 9.89], [-12.31, 0.0, 11.43], [-10.77, 3.27, 11.44], [-10.77, 2.18, 12.97], [-12.3, 1.09, 12.97], [-12.3, 0.0, 14.51], [-10.77, 3.26, 14.51], [-10.77, 2.18, 16.05], [-12.3, 1.09, 16.05], [-12.3, 0.0, 17.58], [-10.77, 3.26, 17.58], [-10.77, 2.16, 19.1], [-12.31, 1.09, 19.11], [-12.32, 4.33, 20.63], [-10.77, 3.26, 20.61], [-10.77, 2.12, 22.08], [-12.29, 1.06, 22.16], [-12.28, 4.24, 23.61], [-10.76, 3.16, 23.61], [-7.69, 1.95, 7.08], [-9.23, 1.13, 6.84], [-9.23, 0.0, 8.31], [-7.69, 3.29, 8.35], [-7.69, 2.17, 9.92], [-9.23, 1.08, 9.89], [-9.23, 0.0, 11.43], [-7.69, 3.27, 11.44], [-7.69, 2.18, 12.97], [-9.23, 1.09, 12.97], [-9.23, 0.0, 14.51], [-7.69, 3.26, 14.51], [-7.69, 2.18, 16.05], [-9.23, 1.09, 16.05], [-9.23, 0.0, 17.58], [-7.69, 3.26, 17.58], [-7.68, 2.18, 19.13], [-9.22, 1.09, 19.11], [-9.21, 4.33, 20.62], [-7.69, 3.25, 20.67], [-7.72, 2.2, 22.26], [-9.24, 1.08, 22.15], [-9.26, 4.26, 23.6], [-7.74, 3.32, 23.75], [-4.62, 1.95, 7.08], [-6.15, 1.13, 6.84], [-6.15, 0.0, 8.31], [-4.62, 3.29, 8.35], [-4.62, 2.17, 9.92], [-6.15, 1.08, 9.89], [-6.15, 0.0, 11.43], [-4.62, 3.27, 11.44], [-4.61, 2.18, 12.97], [-6.15, 1.09, 12.97], [-6.15, 0.0, 14.51], [-4.61, 3.26, 14.51], [-4.61, 2.18, 16.05], [-6.15, 1.09, 16.05], [-6.15, 0.0, 17.58], [-4.61, 3.26, 17.58], [-4.62, 2.18, 19.14], [-6.15, 1.09, 19.14], [-6.16, 0.01, 20.69], [-4.62, 3.27, 20.68], [-4.64, 2.2, 22.28], [-6.18, 1.12, 22.27], [-6.19, 4.25, 23.7], [-4.63, 3.33, 23.75], [-1.54, 1.95, 7.08], [-3.08, 1.13, 6.84], [-3.08, 0.0, 8.31], [-1.54, 3.29, 8.35], [-1.54, 2.17, 9.92], [-3.08, 1.08, 9.89], [-3.08, 0.0, 11.43], [-1.54, 3.27, 11.44], [-1.54, 2.18, 12.97], [-3.08, 1.09, 12.97], [-3.08, 0.0, 14.51], [-1.54, 3.26, 14.51], [-1.54, 2.18, 16.05], [-3.08, 1.09, 16.05], [-3.08, 0.0, 17.58], [-1.54, 3.26, 17.58], [-1.54, 2.18, 19.14], [-3.08, 1.1, 19.13], [-3.08, 0.0, 20.66], [-1.54, 3.26, 20.68], [-1.52, 2.19, 22.27], [-3.08, 1.14, 22.23], [-3.08, 4.17, 23.51], [-1.52, 3.32, 23.73], [-13.85, 1.95, 7.08], [-0.0, 1.13, 6.84], [-0.0, 0.0, 8.31], [-13.84, 3.29, 8.35], [-13.84, 2.17, 9.92], [-0.0, 1.08, 9.89], [-0.0, 0.0, 11.43], [-13.84, 3.27, 11.44], [-13.84, 2.18, 12.97], [0.0, 1.09, 12.97], [-15.38, 0.0, 14.51], [-13.84, 3.26, 14.51], [-13.84, 2.18, 16.05], [-15.38, 1.09, 16.05], [0.0, 0.0, 17.58], [-13.84, 3.26, 17.58], [-13.85, 2.17, 19.13], [-0.0, 1.08, 19.14], [-15.38, 0.0, 20.69], [-13.84, 3.24, 20.67], [-13.82, 2.18, 22.26], [-15.36, 1.12, 22.26], [-15.35, 4.24, 23.7], [-13.8, 3.3, 23.74], [-1.74, 0.95, 53.66], [-0.44, 3.12, 51.95], [-14.52, 0.95, 50.13], [-1.68, 0.94, 48.34], [-0.38, 3.12, 46.62], [-14.53, 0.95, 43.52], [-1.69, 0.95, 41.8], [-0.41, 3.12, 39.98], [-14.5, 0.94, 38.17], [-13.2, 3.12, 36.45], [-0.43, 3.12, 33.34], [-14.51, 0.95, 31.62], [-1.67, 0.92, 29.92], [-0.47, 3.19, 27.92], [-14.72, 0.99, 26.15], [-13.28, 3.12, 53.66], [-11.98, 0.95, 51.95], [-10.68, 3.12, 50.13], [-13.22, 3.12, 48.34], [-11.92, 0.95, 46.62], [-10.68, 3.12, 43.52], [-13.23, 3.12, 41.8], [-11.94, 0.95, 39.98], [-10.65, 3.12, 38.17], [-9.36, 0.95, 36.45], [-11.97, 0.95, 33.34], [-10.67, 3.12, 31.62], [-13.08, 3.22, 29.79], [-11.61, 0.46, 28.05], [-10.68, 1.63, 25.15], [-9.43, 0.95, 53.66], [-8.13, 3.12, 51.95], [-6.83, 0.95, 50.13], [-9.37, 0.94, 48.34], [-8.08, 3.12, 46.62], [-6.84, 0.95, 43.52], [-9.38, 0.95, 41.8], [-8.1, 3.12, 39.98], [-6.81, 0.94, 38.17], [-5.51, 3.12, 36.45], [-8.12, 3.12, 33.34], [-6.82, 0.95, 31.62], [-9.37, 1.0, 29.59], [-8.35, 3.6, 27.58], [-6.56, 1.21, 26.17], [-5.59, 3.12, 53.66], [-4.29, 0.95, 51.95], [-2.99, 3.12, 50.13], [-5.53, 3.12, 48.34], [-4.23, 0.95, 46.62], [-2.99, 3.12, 43.52], [-5.54, 3.12, 41.8], [-4.25, 0.95, 39.98], [-2.96, 3.12, 38.17], [-1.67, 0.95, 36.45], [-4.27, 0.95, 33.34], [-2.98, 3.12, 31.62], [-5.6, 3.11, 29.9], [-4.26, 0.87, 28.2], [-3.02, 3.06, 26.46]], "largest_force_eV_per_A": 0.064}, "notes_on_the_results": {"warnings": ["Spin–orbit coupling may close or invert Bi₂Te₂Se's gap, so its edges may be out by a few tenths of an eV.", "The joined cell has rearranged, moving an atom of Te in Bi₂Te₂Se by 1.9 Å, and another search could end elsewhere.", "The comparison with measurements had no search of the whole zone, and took every spin–orbit shift from r²SCAN, so it doesn't test how the edges of Bi₂Te₂Se are found here."]}, "run_times": ["structure search with the learned potential PET-MAD and D3 (180 atoms): 539 s on 16 vCPUs (AMD EPYC).", "r²SCAN+rVV10 potentials and edges of a bulk crystal in our DFT code, 2 runs (2 to 5 atoms): 6 to 8 s each on 16 vCPUs (AMD EPYC, Intel Xeon).", "HSE06 band edges of a bulk crystal in our DFT code, 2 runs (2 to 5 atoms): 8 to 10 s each on 16 vCPUs (AMD EPYC, Intel Xeon).", "r²SCAN+rVV10 relaxation of a slab in our DFT code, 3 runs (60 to 180 atoms): 38 to 1,210 s each on 16 vCPUs (AMD EPYC, Intel Xeon).", "r²SCAN+rVV10 single point of a slab in our DFT code, 3 runs (60 to 180 atoms): 62 to 366 s each on 16 vCPUs (AMD EPYC, Intel Xeon).", "HSE06 band edges of SiC, at listed points and over the zone, in our DFT code (2 atoms): 7 s on 16 vCPUs (Intel Xeon).", "HSE06 band edges of Bi₂Te₂Se, at listed points and over the zone, in our DFT code (5 atoms): 17 s on 16 vCPUs (Intel Xeon).", "HSE06 band edges of Bi₂Te₂Se over the zone, without and with spin–orbit coupling, each started from r²SCAN, in our DFT code (5 atoms): 172 s on 16 vCPUs (Intel Xeon)."]}